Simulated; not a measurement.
{"material": "R-3m Al₄C₃(0001) on P6₃/mmc SrAgP(0001)", "family": "junctions of semiconductors and insulators", "design": {"substrate": "SrAgP", "film": "Al4C3", "fit": 1}, "method": "One abrupt interface between two stoichiometric slabs in vacuum, at 0 K, with the film strained to the substrate. Indices are on the axes of each space group's standard setting. Each crystal was relaxed beforehand in r²SCAN+rVV10 in VASP. The learned potential PET-MAD ranked its faces and endings, and with D3 chose the arrangement, and but for magnetic metals and some other magnets set the film's thinning and inner displacements and each slab's far face, which DFT holds as they are. r²SCAN+rVV10 in our DFT code (PAW, 480 eV, dipole correction) relaxed up to 6 Å on each side of the interface, and the same atoms of each slab alone, for up to three pairs of endings. The values are those of the pair with the highest work of separation less the cost of its two cuts, which is the potential's less what the bare slabs gain in DFT. Band edges are those of the unstrained bulk crystals in HSE06, plus any spin–orbit shift from r²SCAN in VASP, lined up by the atoms' potentials in each slab's middle, and followed to the interface along any field there.", "check_against_measurements": {"summary": "The valence offsets were compared with published measurements on 103 pairs, whatever face was measured, and the conduction offsets on 40, many of them derived from measured gaps. They were 0.91 and 0.93 eV off (root mean square). Half of the valence offsets were within 0.38 eV, but 19 missed by over 1 eV, and the worst by 3.9 eV. Sorted afterwards, those with a face that is said to be made neutral by a partly filled plane, or with a warning of a field, did no better than predicting no change, and those with a gap of over 6 eV were about 1.2 eV off. The work and the dipole are unchecked. About a fifth of the library was added after this comparison: most of its magnets, ordered alloys and semimetals, every crystal of over 24 atoms, and those with Pr, Nd or a noble gas.", "properties": {"valence offset": {"bar": "missed, with a mean error in a change of 0.92 eV, against a bar of 0.35 and 1.76 for predicting no change", "least_change_taken_as_resolved": "0.95 eV"}, "conduction offset": {"bar": "missed, with a mean error in a change of 0.70 eV, against a bar of 0.35 and 1.42 for predicting no change", "least_change_taken_as_resolved": "0.95 eV"}}}, "known_limit": "Our DFT code often warns that a k-mesh, which is shifted off Γ, lacks the crystal's symmetry. For 107 bulk crystals with that warning, the HSE06 gaps were within 0.1 eV of VASP's. Its effect on the slabs is untested.", "warnings": ["Nothing tests how far the two crystals would react in time, or whether this interface could be grown. Other faces, endings or oxygen contents can give very different values."], "caution": "Some of these results are doubtful; see the notes after them.", "substrate": {"formula": "SrAgP", "space_group": "P6_3/mmc", "lattice_lengths_A": [4.394, 4.394, 8.251], "face": "(0001)", "cells_in_the_ending": 2, "outer_planes_before_relaxing": "Sr, Ag₂P₂ at 2.1 Å", "on_the_relaxed_bare_face": "each element's outermost atom lies at a depth of 0.0 Å for Sr, 1.5 Å for Ag and 1.5 Å for P", "hse06_gap_eV": 0.94, "r2scan_rvv10_gap_without_spin_orbit_coupling_eV": 0.6, "spin_orbit_coupling_included": true, "bare_ionisation_energy_eV": 1.69, "bare_electron_affinity_eV": 0.75}, "film": {"formula": "Al4C3", "space_group": "R-3m", "lattice_lengths_A": [3.33, 3.33, 24.898], "face": "(0001)", "cells_in_the_ending": 1, "outer_planes_before_relaxing": "Al, C at 0.3 Å, Al at 2.2 Å", "on_the_relaxed_bare_face": "each element's outermost atom lies at a depth of 0.0 Å for Al and 0.2 Å for C", "note": "The lattice lengths are the unstrained crystal's, and the bare levels the strained film's.", "hse06_gap_eV": 2.14, "r2scan_rvv10_gap_without_spin_orbit_coupling_eV": 1.67, "spin_orbit_coupling_included": false, "bare_ionisation_energy_eV": 4.61, "bare_electron_affinity_eV": 2.46}, "fit": "7 cells of Al₄C₃(0001) on 4 of SrAgP(0001), with [1-540] along [11-20], in 66.9 Å² and 219 atoms; the film is strained by −0.3% and −0.3% in the plane and +0.2% along its normal", "values": {"valence_offset_eV": -2.21, "conduction_offset_eV": -1.01, "work_of_separation_J_per_m2": 0.54, "shortest_distance_across_A": 2.89, "interface_dipole_eV": 0.7, "alignment": "a broken gap (type III), with the lower conduction edge in Al₄C₃ and the higher valence edge in SrAgP"}, "standard_errors": {"valence_offset_eV": 0.2, "conduction_offset_eV": 0.2, "interface_dipole_eV": 0.2}, "definitions": {"valence_offset_eV": "The film's valence edge less the substrate's.", "conduction_offset_eV": "The film's conduction edge less the substrate's.", "work_of_separation_J_per_m2": "The energy to part the interface into two relaxed slabs, with the film still strained.", "shortest_distance_across_A": "The shortest distance between an atom of the substrate and one of the film.", "interface_dipole_eV": "How far joining raises the film's levels against the substrate's, from where a common vacuum level puts them.", "standard_errors": "Rough allowances for tied endings, a field in a slab, charge in r²SCAN's bands or a semimetal's gap on the k-mesh. They aren't statistical, and leave out the method's own error."}, "search": ["the learned potential PET-MAD, with D3's dispersion, relaxed 32 placings of 2 pairs of endings, and has a work of separation of 0.70 J/m² for this one", "SrAgP(0001) is made neutral by a partly filled outer plane, and ends, before relaxing and in 2 cells of its face, in Sr, Ag₂P₂ at 2.1 Å", "Al₄C₃ ends, before relaxing and in one cell of its face, in Al, C at 0.3 Å, Al at 2.2 Å"], "other_endings": ["in the same DFT with SrAgP ending in AgP, Sr₂ at 2.1 Å, which ranks 0.06 J/m² behind: valence offset −0.49 eV, conduction offset +0.71 eV, dipole −0.46 eV and work of separation 0.61 J/m², with a bare ionisation energy of 4.58 eV for SrAgP and C–Ag nearest across (its joined cell's furthest atom, of Ag, moved 0.78 Å)"], "bonding": "shortest distance across 2.89 Å (Al–Sr, the film's atom first); contacts within 1.17 times their covalent radii and 0.7 Å of both atoms' shortest: Al–Sr 6.0 per nm² at 2.89–3.34 Å, C–Sr 3.0 per nm² at 2.99–3.01 Å", "structure": {"cell_A": [[-8.788, 0.0, 0.0], [4.394, -7.611, 0.0], [0.0, 0.0, 64.0]], "symbols": "Sr Ag P Ag P Sr Sr Ag P Ag P Sr Sr Ag P Ag P Sr Sr Ag P Ag P Sr Sr Ag P Ag P Sr Sr Ag P Ag P Sr Sr Ag P Ag P Sr Sr Ag P Ag P Sr Sr Ag P Ag P Sr Sr Ag P Ag P Sr Sr Ag P Ag P Sr Sr Ag P Ag P Sr Al C Al C Al C Al Al C Al C Al C Al Al C Al C Al C Al Al C Al C Al C Al Al C Al C Al C Al Al C Al C Al C Al Al C Al C Al C Al Al C Al C Al C Al Al C Al C Al C Al Al C Al C Al C Al Al C Al C Al C Al Al C Al C Al C Al Al C Al C Al C Al Al C Al C Al C Al Al C Al C Al C Al Al C Al C Al C Al Al C Al C Al C Al Al C Al C Al C Al Al C Al C Al C Al Al C Al C Al C Al Al C Al C Al C Al", "substrate_atoms": 72, "positions_from_the_learned_potential_A": [[-6.5, -3.75, 7.36], [-2.31, -1.34, 8.82], [0.0, -2.54, 8.89], [-4.31, -5.02, 9.11], [-2.23, -6.36, 9.25], [2.16, -3.83, 11.12], [-2.15, -3.78, 11.05], [0.0, -2.54, 13.14], [-2.2, -1.27, 13.14], [-2.2, -6.34, 13.14], [-4.39, -5.07, 13.14], [-6.59, -3.81, 15.21], [-2.2, -3.81, 15.21], [-2.2, -1.27, 17.27], [0.0, -2.54, 17.27], [-4.39, -5.07, 17.27], [-2.2, -6.34, 17.27], [-6.59, -3.81, 19.33], [-2.2, -3.81, 19.33], [0.0, -2.54, 21.39], [-2.2, -1.27, 21.39], [-2.2, -6.34, 21.39], [-4.39, -5.07, 21.39], [-6.59, -3.81, 23.46], [-2.2, -3.81, 23.46], [-2.2, -1.27, 25.52], [0.0, -2.54, 25.52], [-4.39, -5.07, 25.52], [-2.2, -6.34, 25.52], [2.16, -3.83, 27.66], [-2.17, -3.78, 27.6], [0.11, -2.46, 29.81], [-2.22, -1.27, 29.68], [-2.26, -6.37, 29.58], [-4.37, -5.06, 29.5], [-2.18, -3.82, 31.36], [-4.31, -7.56, 7.36], [-0.12, -5.14, 8.82], [2.2, -6.34, 8.89], [-6.51, -1.22, 9.11], [-4.43, -2.56, 9.25], [-0.03, -0.02, 11.12], [0.04, -7.59, 11.05], [2.2, -6.34, 13.14], [0.0, -5.07, 13.14], [-4.39, -2.54, 13.14], [-6.59, -1.27, 13.14], [0.0, 0.0, 15.21], [-4.39, 0.0, 15.21], [0.0, -5.07, 17.27], [2.2, -6.34, 17.27], [-6.59, -1.27, 17.27], [-4.39, -2.54, 17.27], [0.0, 0.0, 19.33], [-4.39, 0.0, 19.33], [2.2, -6.34, 21.39], [0.0, -5.07, 21.39], [-4.39, -2.54, 21.39], [-6.59, -1.27, 21.39], [0.0, 0.0, 23.46], [-4.39, 0.0, 23.46], [0.0, -5.07, 25.52], [2.2, -6.34, 25.52], [-6.59, -1.27, 25.52], [-4.39, -2.54, 25.52], [-0.04, -0.01, 27.66], [0.04, -7.59, 27.59], [2.29, -6.3, 29.84], [0.01, -5.08, 29.66], [-4.47, -2.59, 29.61], [-6.56, -1.24, 29.4], [-4.49, -0.05, 31.39], [-3.08, -0.23, 56.64], [-2.46, -2.04, 56.39], [-2.45, -2.04, 54.45], [-3.08, -0.23, 53.44], [-1.2, -0.59, 52.46], [-1.2, -0.59, 50.55], [-3.09, -0.23, 50.21], [-1.2, -0.59, 48.39], [-3.09, -0.23, 48.05], [-3.08, -0.22, 46.14], [-1.2, -0.59, 45.14], [2.56, -6.39, 44.15], [2.56, -6.39, 42.24], [-1.2, -0.59, 41.9], [-8.11, -0.95, 40.08], [-1.2, -0.59, 39.74], [-1.19, -0.61, 37.85], [-2.45, -2.04, 36.8], [-3.0, -0.2, 35.91], [-3.12, -0.18, 33.95], [-0.62, -7.46, 34.21], [-4.34, -6.75, 56.64], [-8.11, -0.95, 56.39], [-8.1, -0.95, 54.45], [-4.34, -6.75, 53.44], [-2.45, -7.11, 52.46], [-2.46, -7.11, 50.55], [-4.34, -6.75, 50.21], [-2.46, -7.11, 48.39], [-4.34, -6.75, 48.05], [-4.34, -6.75, 46.14], [-2.46, -7.11, 45.14], [-3.09, -5.3, 44.15], [-3.09, -5.3, 42.24], [-2.46, -7.11, 41.9], [-0.58, -7.47, 40.08], [-2.46, -7.11, 39.74], [-2.45, -7.12, 37.82], [-8.12, -0.98, 36.85], [-4.37, -6.81, 35.87], [-4.36, -6.82, 33.93], [2.58, -6.39, 33.63], [1.94, -4.58, 56.64], [2.56, -6.39, 56.39], [2.57, -6.39, 54.45], [1.94, -4.58, 53.44], [-4.97, -4.94, 52.46], [-4.97, -4.94, 50.55], [1.94, -4.58, 50.21], [-4.97, -4.94, 48.39], [1.93, -4.57, 48.05], [1.94, -4.57, 46.14], [-4.97, -4.94, 45.14], [-5.6, -3.13, 44.15], [-5.6, -3.13, 42.24], [-4.97, -4.94, 41.9], [-3.09, -5.3, 40.08], [-4.97, -4.94, 39.74], [-4.96, -4.94, 37.84], [2.58, -6.39, 36.87], [1.97, -4.59, 35.85], [1.98, -4.58, 33.9], [0.11, -4.24, 33.69], [-1.2, -5.66, 56.64], [-0.57, -7.48, 56.39], [-0.57, -7.47, 54.45], [-1.2, -5.66, 53.44], [0.68, -6.03, 52.46], [0.68, -6.03, 50.55], [-1.2, -5.66, 50.21], [0.68, -6.02, 48.39], [-1.2, -5.66, 48.05], [-1.2, -5.66, 46.14], [0.68, -6.02, 45.14], [0.05, -4.21, 44.15], [0.05, -4.21, 42.24], [0.68, -6.03, 41.9], [2.56, -6.39, 40.08], [0.68, -6.02, 39.74], [0.68, -6.02, 37.84], [-0.59, -7.47, 36.72], [-1.22, -5.54, 35.9], [-1.22, -5.64, 33.92], [-3.14, -5.37, 33.85], [-3.71, -3.49, 56.64], [-3.08, -5.3, 56.39], [-3.08, -5.3, 54.45], [-3.71, -3.49, 53.44], [-1.83, -3.85, 52.46], [-1.83, -3.85, 50.55], [-3.71, -3.49, 50.21], [-1.83, -3.85, 48.39], [-3.71, -3.49, 48.05], [-3.71, -3.49, 46.14], [-1.83, -3.85, 45.14], [-2.46, -2.04, 44.15], [-2.46, -2.04, 42.24], [-1.83, -3.85, 41.9], [0.05, -4.21, 40.08], [-1.83, -3.85, 39.74], [-1.84, -3.82, 37.84], [-3.1, -5.29, 36.81], [-3.74, -3.48, 35.84], [-3.68, -3.49, 33.85], [-5.58, -3.13, 33.61], [-6.22, -1.32, 56.64], [-5.6, -3.13, 56.39], [-5.59, -3.12, 54.45], [-6.22, -1.31, 53.44], [-4.34, -1.68, 52.46], [-4.34, -1.68, 50.55], [-6.22, -1.31, 50.21], [-4.34, -1.68, 48.39], [-6.23, -1.31, 48.05], [-6.22, -1.31, 46.14], [-4.34, -1.67, 45.14], [-0.58, -7.47, 44.15], [-0.57, -7.48, 42.24], [-4.34, -1.68, 41.9], [-2.46, -2.04, 40.08], [-4.34, -1.68, 39.74], [-4.35, -1.68, 37.83], [-5.6, -3.14, 36.84], [-6.31, -1.42, 35.87], [-6.22, -1.33, 33.91], [-8.1, -0.98, 33.6], [-0.57, -2.4, 56.64], [0.05, -4.22, 56.39], [0.06, -4.21, 54.45], [-0.57, -2.4, 53.44], [1.31, -2.76, 52.46], [1.31, -2.76, 50.55], [-0.57, -2.4, 50.21], [1.31, -2.76, 48.39], [-0.58, -2.4, 48.05], [-0.57, -2.4, 46.14], [1.31, -2.76, 45.14], [-8.11, -0.95, 44.15], [-8.11, -0.95, 42.24], [1.31, -2.76, 41.9], [-5.6, -3.12, 40.08], [1.31, -2.76, 39.74], [1.29, -2.79, 37.85], [0.06, -4.2, 36.84], [-0.54, -2.41, 35.83], [-0.58, -2.43, 33.84], [-2.46, -1.97, 33.83]], "relaxed_positions_A": [[-6.5, -3.75, 7.36], [-2.31, -1.34, 8.82], [0.0, -2.54, 8.89], [-4.31, -5.02, 9.11], [-2.23, -6.36, 9.25], [2.16, -3.83, 11.12], [-2.15, -3.78, 11.05], [0.0, -2.54, 13.14], [-2.2, -1.27, 13.14], [-2.2, -6.34, 13.14], [-4.39, -5.07, 13.14], [-6.59, -3.81, 15.21], [-2.2, -3.81, 15.21], [-2.2, -1.27, 17.27], [0.0, -2.54, 17.27], [-4.39, -5.07, 17.27], [-2.2, -6.34, 17.27], [-6.59, -3.81, 19.33], [-2.2, -3.81, 19.33], [0.0, -2.54, 21.39], [-2.2, -1.27, 21.39], [-2.2, -6.34, 21.39], [-4.39, -5.07, 21.39], [-6.59, -3.81, 23.46], [-2.2, -3.81, 23.46], [-2.2, -1.27, 25.52], [0.0, -2.54, 25.52], [-4.39, -5.07, 25.52], [-2.2, -6.34, 25.52], [2.16, -3.84, 27.64], [-2.15, -3.78, 27.56], [0.13, -2.46, 29.86], [-2.18, -1.27, 29.78], [-2.25, -6.39, 29.54], [-4.34, -5.07, 29.45], [-2.24, -3.87, 31.28], [-4.31, -7.56, 7.36], [-0.12, -5.14, 8.82], [2.2, -6.34, 8.89], [-6.51, -1.22, 9.11], [-4.43, -2.56, 9.25], [-0.03, -0.02, 11.12], [0.04, -7.59, 11.05], [2.2, -6.34, 13.14], [0.0, -5.07, 13.14], [-4.39, -2.54, 13.14], [-6.59, -1.27, 13.14], [0.0, 0.0, 15.21], [-4.39, 0.0, 15.21], [0.0, -5.07, 17.27], [2.2, -6.34, 17.27], [-6.59, -1.27, 17.27], [-4.39, -2.54, 17.27], [0.0, 0.0, 19.33], [-4.39, 0.0, 19.33], [2.2, -6.34, 21.39], [0.0, -5.07, 21.39], [-4.39, -2.54, 21.39], [-6.59, -1.27, 21.39], [0.0, 0.0, 23.46], [-4.39, 0.0, 23.46], [0.0, -5.07, 25.52], [2.2, -6.34, 25.52], [-6.59, -1.27, 25.52], [-4.39, -2.54, 25.52], [-0.04, -0.03, 27.64], [0.05, -7.59, 27.56], [2.34, -6.28, 29.9], [0.05, -5.07, 29.78], [-4.47, -2.59, 29.57], [-6.55, -1.25, 29.43], [-4.47, -0.06, 31.31], [-3.1, -0.23, 56.68], [-2.48, -2.04, 56.44], [-2.47, -2.04, 54.5], [-3.1, -0.23, 53.49], [-1.22, -0.59, 52.51], [-1.22, -0.59, 50.6], [-3.1, -0.23, 50.26], [-1.22, -0.59, 48.44], [-3.11, -0.23, 48.1], [-3.1, -0.23, 46.19], [-1.22, -0.59, 45.19], [2.54, -6.39, 44.2], [2.55, -6.39, 42.29], [-1.22, -0.59, 41.95], [-8.13, -0.95, 40.13], [-1.22, -0.59, 39.79], [-1.2, -0.62, 37.88], [-2.47, -2.04, 36.87], [-3.02, -0.21, 35.92], [-3.13, -0.19, 33.98], [-0.63, -7.46, 34.14], [-4.36, -6.76, 56.68], [-8.12, -0.96, 56.44], [-8.12, -0.95, 54.5], [-4.36, -6.75, 53.49], [-2.47, -7.12, 52.51], [-2.48, -7.12, 50.6], [-4.36, -6.75, 50.26], [-2.48, -7.11, 48.44], [-4.36, -6.75, 48.1], [-4.36, -6.75, 46.19], [-2.48, -7.11, 45.19], [-3.1, -5.3, 44.2], [-3.1, -5.3, 42.29], [-2.48, -7.12, 41.95], [-0.59, -7.48, 40.13], [-2.48, -7.12, 39.79], [-2.46, -7.11, 37.86], [-8.13, -0.98, 36.9], [-4.38, -6.8, 35.9], [-4.37, -6.81, 33.98], [2.57, -6.39, 33.63], [1.92, -4.58, 56.68], [2.55, -6.39, 56.44], [2.55, -6.39, 54.5], [1.92, -4.58, 53.49], [-4.98, -4.94, 52.51], [-4.99, -4.94, 50.6], [1.92, -4.58, 50.26], [-4.99, -4.94, 48.44], [1.92, -4.58, 48.1], [1.92, -4.58, 46.19], [-4.99, -4.94, 45.19], [-5.62, -3.13, 44.2], [-5.61, -3.13, 42.29], [-4.99, -4.94, 41.95], [-3.1, -5.3, 40.13], [-4.99, -4.94, 39.79], [-4.98, -4.94, 37.87], [2.56, -6.39, 36.91], [1.95, -4.59, 35.87], [1.96, -4.58, 33.95], [0.1, -4.24, 33.64], [-1.22, -5.67, 56.68], [-0.59, -7.48, 56.44], [-0.59, -7.48, 54.5], [-1.22, -5.67, 53.49], [0.67, -6.03, 52.51], [0.66, -6.03, 50.6], [-1.22, -5.67, 50.26], [0.66, -6.03, 48.44], [-1.22, -5.67, 48.1], [-1.22, -5.66, 46.19], [0.66, -6.03, 45.19], [0.03, -4.22, 44.2], [0.04, -4.22, 42.29], [0.66, -6.03, 41.95], [2.54, -6.39, 40.13], [0.66, -6.03, 39.79], [0.67, -6.02, 37.87], [-0.59, -7.47, 36.82], [-1.22, -5.56, 35.92], [-1.23, -5.64, 33.97], [-3.14, -5.37, 33.84], [-3.73, -3.49, 56.68], [-3.1, -5.31, 56.44], [-3.1, -5.3, 54.5], [-3.73, -3.49, 53.49], [-1.85, -3.86, 52.51], [-1.85, -3.86, 50.6], [-3.73, -3.49, 50.26], [-1.85, -3.85, 48.44], [-3.73, -3.49, 48.1], [-3.73, -3.49, 46.19], [-1.85, -3.85, 45.19], [-2.48, -2.04, 44.2], [-2.48, -2.04, 42.29], [-1.85, -3.85, 41.95], [0.03, -4.22, 40.13], [-1.85, -3.85, 39.79], [-1.86, -3.82, 37.88], [-3.11, -5.29, 36.87], [-3.74, -3.47, 35.86], [-3.69, -3.49, 33.89], [-5.6, -3.14, 33.62], [-6.24, -1.32, 56.68], [-5.61, -3.13, 56.44], [-5.61, -3.13, 54.5], [-6.24, -1.32, 53.49], [-4.36, -1.68, 52.51], [-4.36, -1.68, 50.6], [-6.24, -1.32, 50.26], [-4.36, -1.68, 48.44], [-6.24, -1.32, 48.1], [-6.24, -1.31, 46.19], [-4.36, -1.68, 45.19], [-0.59, -7.48, 44.2], [-0.59, -7.48, 42.29], [-4.36, -1.68, 41.95], [-2.48, -2.04, 40.13], [-4.36, -1.68, 39.79], [-4.37, -1.68, 37.86], [-5.61, -3.14, 36.89], [-6.31, -1.41, 35.9], [-6.23, -1.33, 33.96], [-8.11, -0.98, 33.59], [-0.59, -2.41, 56.68], [0.04, -4.22, 56.44], [0.04, -4.21, 54.5], [-0.59, -2.4, 53.49], [1.29, -2.77, 52.51], [1.29, -2.77, 50.6], [-0.59, -2.4, 50.26], [1.29, -2.77, 48.44], [-0.59, -2.4, 48.1], [-0.59, -2.4, 46.19], [1.29, -2.77, 45.19], [-8.13, -0.95, 44.2], [-8.12, -0.96, 42.29], [1.29, -2.77, 41.95], [-5.62, -3.13, 40.13], [1.29, -2.77, 39.79], [1.27, -2.79, 37.88], [0.04, -4.21, 36.89], [-0.56, -2.42, 35.84], [-0.58, -2.43, 33.89], [-2.46, -1.97, 33.77]], "largest_force_eV_per_A": 0.052}, "notes_on_the_results": {"warnings": ["Alone, the slab of SrAgP has states deep in its gap, as a face that isn't fully reconstructed does. Its bare levels, the dipole and the work may therefore be far from a real surface's, and so may the line-up where the crystals hardly bond.", "In r²SCAN's narrower gaps the two crystals' bands overlap, so charge that passes between them may make the offsets too small."]}, "run_times": ["structure search with the learned potential PET-MAD and D3 (219 atoms): 514 s on 16 vCPUs (AMD EPYC).", "r²SCAN+rVV10 potentials and edges of a bulk crystal in our DFT code, 2 runs (6 to 7 atoms): 4 to 5 s each on 16 vCPUs (AMD EPYC).", "HSE06 band edges of a bulk crystal in our DFT code, 2 runs (6 to 7 atoms): 17 to 20 s each on 16 vCPUs (AMD EPYC, Intel Xeon).", "r²SCAN+rVV10 relaxation of a slab in our DFT code, 4 runs (72 to 219 atoms): 78 to 944 s each on 16 vCPUs (AMD EPYC, Intel Xeon).", "r²SCAN+rVV10 single point of a slab in our DFT code, 2 runs (72 to 219 atoms): 508 to 4,265 s each on 16 vCPUs (AMD EPYC).", "r²SCAN+rVV10 relaxation of a slab in our DFT code (72 atoms): 455 s on 16 vCPUs (Intel Xeon).", "r²SCAN+rVV10 single point of a slab in our DFT code, 3 runs (72 to 219 atoms): 72 to 566 s each on 16 vCPUs (AMD EPYC, Intel Xeon)."]}